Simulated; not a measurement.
{"film": "amorphous In–Sn–Zn oxide (In:Sn:Zn = 3:1:2)", "defect": "an oxygen vacancy", "series": "Oxygen vacancies in amorphous In–Sn–Zn oxide (In:Sn:Zn = 3:1:2), from site to site", "method": "Plane-wave PAW DFT in our DFT code, at the one k-point (¼, ¼, ¼) and at the film's own fixed lattice. r²SCAN found the structures, with the middle of a smooth cutoff at 330 eV in the searches and then at 540 eV. HSE06, DD-PBE0 and HISS are single points at those structures, at 510 eV. DD-PBE0 has 1/ε∞ = 0.251 of exact exchange, by the film's calculated ε∞, and HISS is a double range-separated hybrid. An even number of electrons was relaxed without spin, and then tested for a lower magnetic state in r²SCAN, but in the hybrids only at saddles with a narrow gap. \"HSE06, relaxed\" is no single point, but has each structure converged again in HSE06. At each charge DFT relaxed starting structures about the site, and for a full shell that stayed there a learned potential proposed more. The lowest form at the site was taken, which needn't be the lowest in the cell. Where hops were searched, it then settled, step by step, into any lower minimum that it reaches with its electrons kept, either over less than 0.2 eV or, if that minimum is no hop away, by a way no higher than its lowest hop. Values are for the settled form unless they say otherwise. A vacancy lies at that O site of the perfect film which is left over when all O are matched to those by the least movement, so it can move while trapped electrons stay on some of the same metals. An ionised one often settles at another site, and its main level then includes that move. Annealing, which wasn't done, would let an ionised one find lower sites and the glass close up further about it, and so raise its levels. Where no other start held two electrons, some moved metals or an O by 1 to 3 Å to make room for them, and how fast such a form arises is unknown. A hop moves an O or H by over 1.5 Å to another site, or changes what an H is bonded to. It keeps any trapped electrons at every minimum and saddle on its way, and in r²SCAN has a barrier back of at least 0.15 eV. Its barrier is r²SCAN's highest saddle over the start, with no zero-point energy or correction for images. Where it has several, those within 0.1 eV of that one were tested too, and some lower ones, as where its prefactor is large. Its rate adds the waiting time over any of them that lengthens the wait by a quarter or more in some method. An untested one may still be the slowest. A rate is along that one way, and counts no time in any minimum but the start. A hop's end may fall further. A single hop may be undone, so these aren't the activation energies of diffusion. Climbing-image nudged elastic bands (NEBs) ran towards the likeliest neighbouring minima. A saddle was sought at each hump, and any that converged was relaxed down both sides, until saddles, or NEBs with no hump, joined the two ends, or a few rounds had run. The lowest hops found are given, with each sort of end in turn. Rates are from harmonic transition-state theory with quantum modes and no thermal expansion, times Skodje and Truhlar's tunnelling factor for a parabolic barrier. A prefactor is one saddle's rate divided by exp(−barrier/kT), so it includes the zero-point energy, which the barrier leaves out. Every method's rate has r²SCAN's prefactor, in which any other mode within 15 cm⁻¹ of zero counts as 15. The modes are the whole cell's, at the lower cutoff. Structures and charges are r²SCAN's. A metal counts as bonded to O and to H within 2.65 and 2.45 Å for In, 2.6 and 2.35 Å for Sn and 2.5 and 2.25 Å for Zn. A bond to O is broken or made if it passes that by 0.15 Å on both sides. Coordinates are in Å from the O, the vacant site, the H or the middle of two H.", "film's_making": "The film is modelled by 6 cubic and periodic cells of 145 atoms, with no surface and no hydrogen of their own. They're fully oxidised (In at +3, Sn at +4, Zn at +2), so no cation dopes them, and they have no carriers. A learned potential cooled each from a melt, at 30 K/ps from 1,900 to 700 K, at no pressure. Its cations began mixed at random, and cells so small can't show whether they would separate. r²SCAN relaxed the cells to zero pressure, though a cube keeps a shear stress, mostly of 1 to 2 GPa, and aged them: it put a vacancy (neutral, and +2) or a proton at each O, or a hydride beside each metal atom, relaxed, undid that and relaxed again, and kept forms that were over 0.04 eV lower with no O–O or metal–metal bond. A wider search can still find lower ones. A sputtered or ALD film isn't made so, and its structure may differ.", "known_errors": "A random sample of defects was repeated, across some tens of amorphous oxides of In or Sn with various other cations. At the same structures, 55 r²SCAN barriers differed in VASP by 0.04 eV (root mean square; 5% of their mean). Against the RPA at the same structures, 227 barriers differed by 14% of their mean in r²SCAN, 8% in HSE06, 7% in DD-PBE0 and 18% in HISS (root mean squares). On average r²SCAN's were 7% lower, and HISS's 7% higher. The following tests are of the same methods in amorphous In–Ga–Zn oxides, and not in this film. At 34 sites r²SCAN's search was repeated with twice the effort and another seed. Of their 50 lowest barriers, 37 stayed within 0.05 eV. The rest moved by a median of 24%, and three several-fold, mostly as the defect began in another form. At the full cutoff and with opposite finite differences, 12 hops' r²SCAN prefactors moved by 0.08 of a decade (root mean square; 20%), but the harmonic approximation itself wasn't tested. Converged again in cells eight times as large, in r²SCAN at the lower cutoff, 61 barriers moved by 0.10 eV (root mean square; 12% of their mean), and most where the defect rearranges the film widely. Nine more had saddles whose filled level lay over r²SCAN's conduction edge or within 0.3 eV of it, and at least four of those ionised. Even with their electrons kept at the defect, the nine fell by 25% on average (17% in HSE06 at those structures), and two by over 75%. ", "lab_check": "Nothing that this method gives for defects in this film has been checked against measurements. Against six measured amorphous oxides with Sn or Mg, HSE06's gaps were on average 31% too narrow, and HISS's and DD-PBE0's 12 and 15% off (root mean squares). What follows is of the same method in oxides of In, Ga and Zn alone. We found no measured barrier or rate that is known to be this defect's, so these values are unchecked. Models of films' anneals and transistors' drift that were built on like calculations have missed their tests against measurements.", "cell": {"atoms": "In30 Sn10 Zn20 O85", "side_Å": 12.29, "film's_density_g/cm³": 6.55}, "site": "cell 5, site 93 (In2Zn2), an O that was chosen at random, apart from its cell's others, but its defect then led to a lower form of the cell, in which it needn't be a typical one", "charges": [{"charge": "+2", "start": {"vacant_O_site_in_the_perfect_film,_which_isn't_the_chosen_one": {"its_metals_(and_how_many_O_each_has)": "Zn at 2.12 Å (4 O), Zn at 2.15 Å (5 O), In at 2.20 Å (6 O), In at 2.25 Å (6 O)", "Bader_charge_e": -1.29, "electron's_potential_energy_over_the_mean_at_O_eV": 0.25}}, "search": "20 relaxations at neighbouring places, 34 NEBs and 42 saddles", "hops": [{"hop": "the vacancy moves", "saddles_on_the_way": 3, "film's_change": {"furthest_move": "O by 2.08 Å", "move_over_0.5_Å": "2 O and 1 In", "bonds_broken": "2 In–O and 1 Sn–O", "bonds_made": "4 In–O"}, "saddle": {"its_unstable_mode_moves_most": "O", "moving_O's_metals": "Zn at 1.85 Å (4 O), In at 2.03 Å (5 O)", "atoms_within_3.5_Å_of_the_moving_O_xyz": "O 0.00 0.00 0.00; Zn 1.47 -0.10 1.12; In -1.69 1.03 0.44; O -1.44 1.58 -1.74; In 0.77 1.66 -2.10; O 1.24 -0.36 -2.54; O 1.75 -2.10 1.09; Sn -0.14 -2.80 1.21; In 0.26 -2.18 -2.15; O 3.06 0.93 0.63; O -0.38 -1.62 2.80; O -1.80 -1.64 -2.27; O -2.32 0.59 2.41; O -3.40 -0.03 -0.23", "imaginary_wavenumber_cm⁻¹": 161}, "end": {"metals_about_the_emptied_site": "In2SnZn"}, "end_over_the_start_eV": {"r²SCAN": 0.09, "HSE06": 0.08, "DD-PBE0": 0.08, "HISS": 0.11, "HSE06, relaxed": 0.08}, "barrier_eV": {"r²SCAN": 0.63, "HSE06": 0.69, "DD-PBE0": 0.69, "HISS": 0.79, "HSE06, relaxed": 0.69}, "barrier's_range_across_methods": {"eV": 0.16, "percent_of_their_mean": 23}, "zero-point_change_eV": -0.03, "rates": {"100 °C": {"prefactor_THz": 20.0, "log10_of_the_rate_per_second": {"r²SCAN": 4.8, "HSE06": 4.0, "DD-PBE0": 4.0, "HISS": 2.6, "HSE06, relaxed": 3.9}, "range_in_decades": 2.2}, "250 °C": {"prefactor_THz": 18.0, "log10_of_the_rate_per_second": {"r²SCAN": 7.2, "HSE06": 6.6, "DD-PBE0": 6.6, "HISS": 5.6, "HSE06, relaxed": 6.6}, "range_in_decades": 1.5}, "400 °C": {"prefactor_THz": 18.0, "log10_of_the_rate_per_second": {"r²SCAN": 8.5, "HSE06": 8.1, "DD-PBE0": 8.1, "HISS": 7.3, "HSE06, relaxed": 8.0}, "range_in_decades": 1.2}}}, {"hop": "the vacancy moves", "saddles_on_the_way": 3, "film's_change": {"furthest_move": "O by 1.96 Å", "move_over_0.5_Å": "3 O, 1 In and 1 Zn", "bonds_broken": "2 In–O, 2 Sn–O and 1 Zn–O", "bonds_made": "3 In–O and 1 Zn–O"}, "saddle": {"its_unstable_mode_moves_most": "O", "moving_O's_metals": "Zn at 1.85 Å (3 O), In at 2.11 Å (5 O), Zn at 2.22 Å (6 O)", "atoms_within_3.5_Å_of_the_moving_O_xyz": "O 0.00 0.00 0.00; Zn -1.26 0.92 -0.99; In 0.73 -1.20 1.58; Zn 1.67 -0.22 -1.45; O 2.51 -0.38 0.73; O 1.66 1.77 -1.11; Sn 2.09 1.64 0.90; O -1.15 -1.11 2.54; O 1.79 -2.29 -1.44; O -2.88 -0.11 -1.54; O -1.12 2.47 -2.09; O 0.92 -3.18 0.95", "imaginary_wavenumber_cm⁻¹": 102}, "end": {"metals_about_the_emptied_site": "In2SnZn"}, "end_over_the_start_eV": {"r²SCAN": 0.54, "HSE06": 0.57, "DD-PBE0": 0.58, "HISS": 0.67, "HSE06, relaxed": 0.57}, "barrier_eV": {"r²SCAN": 0.72, "HSE06": 0.76, "DD-PBE0": 0.77, "HISS": 0.87, "HSE06, relaxed": 0.76}, "barrier's_range_across_methods": {"eV": 0.15, "percent_of_their_mean": 20}, "zero-point_change_eV": -0.03, "rates": {"100 °C": {"prefactor_THz": 15.0, "log10_of_the_rate_per_second": {"r²SCAN": 3.5, "HSE06": 2.9, "DD-PBE0": 2.8, "HISS": 1.4, "HSE06, relaxed": 2.9}, "range_in_decades": 2.1}, "250 °C": {"prefactor_THz": 13.0, "log10_of_the_rate_per_second": {"r²SCAN": 6.2, "HSE06": 5.8, "DD-PBE0": 5.8, "HISS": 4.7, "HSE06, relaxed": 5.8}, "range_in_decades": 1.5}, "400 °C": {"prefactor_THz": 13.0, "log10_of_the_rate_per_second": {"r²SCAN": 7.7, "HSE06": 7.4, "DD-PBE0": 7.4, "HISS": 6.6, "HSE06, relaxed": 7.4}, "range_in_decades": 1.1}}}, {"hop": "the vacancy moves", "saddles_on_the_way": 5, "film's_change": {"furthest_move": "O by 3.23 Å", "move_over_0.5_Å": "6 O, 1 In and 2 Zn", "bonds_broken": "7 In–O, 3 Sn–O and 4 Zn–O", "bonds_made": "10 In–O, 1 Sn–O and 4 Zn–O"}, "saddle": {"its_unstable_mode_moves_most": "O", "moving_O's_metals": "Zn at 1.91 Å (5 O), In at 2.06 Å (5 O), In at 2.11 Å (5 O)", "atoms_within_3.5_Å_of_the_moving_O_xyz": "O 0.00 0.00 0.00; Zn -1.84 -0.48 -0.16; In 1.63 0.75 -1.02; In 0.88 -0.45 1.87; Zn -0.50 2.59 -0.07; O 2.63 0.50 0.93; O -1.53 -2.32 0.82; O -2.48 1.56 -0.18; O 0.56 0.52 -2.95; O 0.17 2.37 2.08; O 1.59 2.71 -0.32; O 1.36 -2.44 1.49; O -0.75 -0.33 3.18; O -2.01 -0.58 -2.56; In 0.00 -3.36 -0.03", "imaginary_wavenumber_cm⁻¹": 72}, "end": {"metals_about_the_emptied_site": "InSnZn"}, "end_over_the_start_eV": {"r²SCAN": 0.45, "HSE06": 0.46, "DD-PBE0": 0.46, "HISS": 0.48}, "barrier_eV": {"r²SCAN": 1.1, "HSE06": 1.24, "DD-PBE0": 1.24, "HISS": 1.49, "HSE06, relaxed": 1.24}, "barrier's_range_across_methods": {"eV": 0.39, "percent_of_their_mean": 31}, "zero-point_change_eV": -0.1, "rates": {"100 °C": {"prefactor_THz": 2800.0, "log10_of_the_rate_per_second": {"r²SCAN": 0.5, "HSE06": -1.3, "DD-PBE0": -1.3, "HISS": -4.7, "HSE06, relaxed": -1.3}, "range_in_decades": 5.2}, "250 °C": {"prefactor_THz": 2100.0, "log10_of_the_rate_per_second": {"r²SCAN": 4.7, "HSE06": 3.4, "DD-PBE0": 3.4, "HISS": 1.0, "HSE06, relaxed": 3.4}, "range_in_decades": 3.7}, "400 °C": {"prefactor_THz": 1900.0, "log10_of_the_rate_per_second": {"r²SCAN": 7.0, "HSE06": 6.0, "DD-PBE0": 6.0, "HISS": 4.1, "HSE06, relaxed": 6.0}, "range_in_decades": 2.9}}, "notes": ["At the end, relaxing in HSE06 led to another structure, with a move of 1.4 Å, so that has no value.", "Its prefactor is unusually large, as the modes are much softer at the saddle. The harmonic rate may be too high, or another of its saddles may limit it."]}]}, {"charge": "0", "start": {"vacant_O_site_in_the_perfect_film": {"its_metals_(and_how_many_O_each_has)": "Zn at 1.94 Å (5 O), Zn at 2.11 Å (5 O), In at 2.12 Å (6 O), In at 2.16 Å (5 O)", "Bader_charge_e": -1.27, "electron's_potential_energy_over_the_mean_at_O_eV": -0.05}, "trapped_electrons": {"of_the_highest_filled_level": "In with 4 O has 15% (and gains 0.57 e), In with 4 O has 7% (and gains 0.28 e)", "closest_of_those_metals": "In–In at 2.97 Å, against 3.12 in the perfect film"}}, "search": "13 relaxations at neighbouring places, 15 NEBs and 16 saddles", "ionising": "It can give electrons to the conduction band. In r²SCAN the lowest such way found has its top 0.02 eV over the start. That is only an upper bound, and has no rate, since the band lies well over its true edge at this k-point.", "hops": "None with a converged saddle and its electrons trapped all the way was found within about 3.5 eV, which doesn't show that there is none.", "notes": ["The search went on past any minimum in which its electrons stayed on the same two metals, or in the same lone pair of a Sn, Sb or Ge, and counted that as its own site."]}], "note_on_the_runs": "A run of rough relaxations has up to four, with the time of all and the steps of the longest.", "run_times": ["rough r²SCAN relaxations of a search, in our DFT code, 17 runs (144 atoms): 40 to 1,332 s each on 4 vCPUs (AMD EPYC, Intel Xeon).", "rough r²SCAN bands, with their saddles and descents, in our DFT code, 114 runs (144 atoms): 151 to 10,440 s each on 4 vCPUs (AMD EPYC, Intel Xeon).", "r²SCAN saddle search and single point, in our DFT code, 4 runs (144 atoms): 352 to 649 s each on 8 vCPUs (Intel Xeon).", "single points in HSE06, DD-PBE0, HISS, with the search for lower states, in our DFT code, 6 runs (144 atoms): 35 to 76 s each on one H100.", "HSE06 saddle search and single point, in our DFT code, 3 runs (144 atoms): 26 to 28 s each on one H100.", "r²SCAN relaxation and single point, in our DFT code, 3 runs (144 atoms): 274 to 497 s each on 8 vCPUs (Intel Xeon).", "HSE06 relaxation and single point, in our DFT code, 3 runs (144 atoms): 20 to 24 s each on one H100.", "the whole cell's rough r²SCAN force constants, by finite differences, in our DFT code, 5 runs (144 atoms): 118 to 143 s each on one H100.", "single points in r²SCAN, HSE06, DD-PBE0, HISS, with the search for lower states, in our DFT code, 2 runs (144 atoms): 57 to 58 s each on one H100."]}